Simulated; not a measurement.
{"formula": "ZrNiGe", "space_group": "F-43m", "property": "infrared spectrum", "method": {"name": "r²SCAN, from the harmonic vibrations at Γ and the Born charges", "program": "dft", "known_error": "In our tests of r²SCAN on 200 measured infrared and Raman lines of 41 crystals, half of the frequencies were within 1.6% and nine in ten within 7%, soft ones worst, but no intensity was compared with a measurement."}, "notes": ["By symmetry, the optical modes are 2T2, seen in both Raman and infrared spectra.", "Only a few kinds of bond are examined in naming a mode's motion, so it may also stretch others.", "The lines are at their harmonic, transverse frequencies. Stability away from Γ wasn't calculated. Intensities are areas, averaged over directions and for a mole of the formula as it's written. A relative one has the largest as 100. Only the main shares of the kinetic energy are given.", "The remaining notes are on the crystal's structure and ground state.", "In an intermetallic compound, boride, carbide or silicide of a transition metal, the gap in r²SCAN can be too wide as well as too narrow."], "values": {"infrared_active_lines": 2, "strongest_line_cm-1": 249, "its_intensity_km_per_mol": 840, "total_intensity_km_per_mol": 895, "highest_polar_longitudinal_frequency_cm-1": 279, "lines": [{"frequency_cm-1": 215, "symmetry": "T2", "relative_intensity": 7, "raman_active": true, "kinetic_energy": "Ge 67%, Zr 17%, Ni 16%", "motion": "stretches Ni–Ge"}, {"frequency_cm-1": 249, "symmetry": "T2", "relative_intensity": 100, "raman_active": true, "kinetic_energy": "Ni 58%, Zr 42%"}]}, "structure": {"cell": {"a": 5.856}, "sites": [["Zr", "4a", 0, 0, 0], ["Ni", "4c", 0.25, 0.25, 0.25], ["Ge", "4b", 0.5, 0.5, 0.5]], "relaxed_in": "r²SCAN", "starting_structure": "a guess, made by putting other elements into another crystal's structure, and relaxing or resizing it with learned potentials"}, "ground_state": {"method": "r²SCAN", "program": "dft", "energy_above_hull_meV_per_atom": 0, "magnetic_order": "none"}, "notes_on_the_results": {"notes": ["The Born charges, as means over directions and each element's atoms, are 2.77 for Zr, −3.54 for Ni and 0.77 for Ge. A flat surface's strongest phonon polariton, at which the permittivity is −1, lies at 278 cm⁻¹."]}, "run_times": {"this_property": ["r²SCAN DFPT Γ-point phonons, permittivity and Born charges with their ground state (3 atoms, 432 k-points, further k-points of its own for the field's response): 23 s on 4 vCPUs (Intel Xeon)."]}}